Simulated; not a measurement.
{"property": "local vibrational modes of a defect", "host": "silicon", "formula": "Si", "defect": "B on a site of Si paired with an interstitial Na", "symbol": "B_Si–Na_i", "charge": "0", "space_group_of_the_host": "Fd-3m", "series": ["Local modes of B on a site of Si paired with another defect, in silicon", "Local modes of B_Si–Na_i in silicon, by charge", "Local modes of B_Si–Na_i(0) across hosts"], "method": "Every value is calculated by DFT, and not measured, in the plane-wave PAW program VASP 6.6.1, and is in the meta-GGA r²SCAN unless it's under another method's name. The cell has 216 sites, on the lattice of r²SCAN in our DFT code, with one mean-value k-point, a cutoff of 500 eV and the PAW files B_GW, Na_pv and Si. Each run began with a rough one in PBEsol. The form and spin that it starts from were the lowest at this charge in HSE06, in a search of many sites, shapes and spins in our DFT code, on an earlier build, in which this charge is stable for some Fermi levels. That leaves out states whose carrier spreads into the host's bands. Such a search misses a lower form in about 4% of cases. r²SCAN relaxed that start, and moved each light atom (B#2 and Na#1) by ±0.02 Å along three axes. The other force constants began as the perfect supercell's in r²SCAN, with guessed springs for new bonds. Those that a local mode needs were then calculated, by further moves along it, until at least 95% of it lay along calculated moves. That analysis is by our own code. To compare methods, r²SCAN, the screened hybrid HSE06 and the GGAs PBEsol and RPBE were each set to relax the defect in a cell of 64 sites with one k-point, and to move it there along the highest of those modes, up to three (only the highest of a degenerate set), allowing for a small change in their shape. All keep that one lattice. Each method's own would change its values. There is no dispersion term, spin–orbit coupling, temperature or zero-point expansion of the lattice.", "lab_check": "For modes of heavier atoms, r²SCAN passed a check against 45 measured lines in semiconductors, with none in an oxide. It found no mode for one. Its harmonic values of the rest were 2.0% off on average and 9% at worst, and its changes between defects in one host were 8% off, with the right sign in 269 of the 270 that were over 3%. HSE06 was about 2% off, and PBEsol and RPBE 3 to 4% too low. Over both H and heavier atoms, 45 isotope shifts were 4.6% off. Most of the measured lines were read in abstracts, reviews and tables, and no mode in a gap of the host's bands was among them.", "known_error": "In four defects in silicon, a 2×2×2 k-mesh changed the local modes in this cell by at most 1.3%. But it changed the two of H beside Pt by 6% and 25%, and H beside Ag didn't converge on it, so a defect with a deep level and a soft bond can be much further off. Harder PAW files at 950 eV changed 115 defects' modes by 0.5% on average and 7% at most. Moving every atom changed three defects' by at most 0.2%. A mode near a band's edge can count as local in one cell and not in another, and one can be missed if it's weakly localised, above all in a gap, or if it lies mostly on a displaced neighbour. Under 1,000 cm⁻¹ HSE06's values, which come from its forces, are now and then rough. ", "definitions": "A local mode here lies outside the perfect crystal's phonon bands (over 1% above their top, or in a gap and 2.5% clear of them), and has at least 30% of its kinetic energy on the light atoms and their neighbours. The defect's other atoms may have modes of their own, which are given apart, and only where they were calculated and lie over 2% above the bands. The point group is that of the atoms within about 3 Å of the defect, to 0.05 Å. Modes that it makes degenerate are given as one, at their mean, since the cell's shape and its k-points can split them, and can lower the point group too. Wavenumbers are harmonic unless they're called anharmonic, and are for each element's commonest isotope. Whether a mode shows in infrared absorption or Raman scattering isn't calculated. A light atom's force constants and own wavenumbers are with every other atom held, along its three principal axes, and aren't lines of a spectrum. Its quartiles are those of the wavenumbers among which its kinetic energy along that axis is shared once all atoms move. Inside the host's bands these are rough, since they rest mostly on the perfect crystal's force constants, and are no sharp lines. A small v is a vacancy.", "notes": ["HSE06 has no value for a mode that may mix strongly with others in that method, or that it found unstable.", "PBEsol has no value for a mode that may mix strongly with others in that method, or that it found unstable.", "RPBE has no value for a mode that may mix strongly with others in that method, or that it found unstable."], "structure_in_r²SCAN": {"shape": "One Na lies between the sites, with 1 B at 2.36 Å and 9 Si at 2.48 to 2.78 Å. One B lies on a 4-fold site of Si, with 4 Si at 2.07 to 2.18 Å and 1 Na at 2.36 Å. Those two atoms are 2.36 Å apart.", "point_group": "C3v", "atoms_Å": {"Na#1": "0.000 0.000 0.000", "B#2": "-1.363 -1.361 -1.357", "Si#3": "-2.557 -2.555 -2.557", "Si#4": "-2.656 -0.120 -0.120", "Si#5": "-0.121 -2.655 -0.119", "Si#6": "-0.123 -0.121 -2.654", "Si#7": "1.420 -1.458 1.423", "Si#8": "1.421 1.422 -1.459", "Si#9": "-1.459 1.421 1.422", "Si#10": "2.774 0.020 0.019", "Si#11": "0.018 2.775 0.019", "Si#12": "0.017 0.018 2.776", "Si#13": "2.789 -2.752 2.791", "Si#14": "2.790 2.791 -2.752"}, "largest_force_left_eV/Å": 0.009}, "electrons_in_r²SCAN": {"net_spin_μB": 0, "least_gap_within_one_spin_at_the_k_point_eV": 1.1, "energies_of_other_net_spins_above_it_unrelaxed_with_64_sites_and_one_k_point_eV": {"2 μB": 1.28}}, "top_of_the_host's_phonon_bands_in_r²SCAN": "519 cm⁻¹, from the force constants of a perfect cell of 216 sites.", "local_modes": [{"r²SCAN_wavenumber_cm⁻¹": 681, "degeneracy": 1, "lies": "31% above the host's phonon bands", "shares_of_its_kinetic_energy": {"B#2": 0.86, "Si#3": 0.1, "Na#1": 0.02}, "moves_for_a_longest_of_1": {"Na#1": "-0.06 -0.06 -0.06", "B#2": "0.57 0.57 0.59", "Si#3": "-0.12 -0.12 -0.12"}, "changes_of_bonds_with_those_moves": {"B#2–Si#3": 1.21, "B#2–Si#4": -0.34, "B#2–Si#5": -0.34, "B#2–Si#6": -0.32, "Na#1–B#2": -1.11}, "direction_of_B#2's_move": "1° from a ⟨111⟩ direction", "isotopes_in_r²SCAN": [{"change": "¹⁰B in place of ¹¹B at B#2", "wavenumber_cm⁻¹": 710, "shift_cm⁻¹": 28.6}, {"change": "³⁰Si in place of ²⁸Si at Si#3", "wavenumber_cm⁻¹": 679, "shift_cm⁻¹": -2.2}], "by_method_with_64_sites_and_one_k_point_cm⁻¹": {"r²SCAN": 686, "HSE06": 698, "PBEsol": 681, "RPBE": 688}, "methods'_range_as_%_of_their_mean": 2.6}, {"r²SCAN_wavenumber_cm⁻¹": 532, "degeneracy": 2, "split_in_this_cell_into_cm⁻¹": [533, 531], "lies": "2% above the host's phonon bands", "shares_of_its_kinetic_energy": {"B#2": 0.15, "Si#7": 0.14, "Si#8": 0.13, "Si#9": 0.12, "Si#13": 0.06, "Si#14": 0.05, "Na#1": 0.05, "Si#5": 0.03, "Si#4": 0.03}, "isotopes_in_r²SCAN": [{"change": "¹⁰B in place of ¹¹B at B#2", "no_value": "It then mixes with other modes, or no longer counts as local."}], "note": "In a cell of 64 sites with one k-point it changed its shape, or by over 6%, so its value is less sure, and the methods aren't compared on it."}], "light_atoms_in_r²SCAN": [{"atom": "B#2", "neighbours_Å": {"Si#3": 2.071, "Si#4": 2.178, "Si#5": 2.179, "Si#6": 2.182, "Na#1": 2.356}, "principal_axes": [{"axis": "-0.57 -0.57 -0.59", "force_constant_eV/Å²": 16.6, "own_wavenumber_cm⁻¹": 640, "quartiles_cm⁻¹": [680, 680, 680]}, {"axis": "-0.72 0.70 0.02", "force_constant_eV/Å²": 9.1, "own_wavenumber_cm⁻¹": 474, "quartiles_cm⁻¹": [440, 520, 520]}, {"axis": "-0.40 -0.43 0.81", "force_constant_eV/Å²": 8.87, "own_wavenumber_cm⁻¹": 468, "quartiles_cm⁻¹": [440, 510, 520]}]}, {"atom": "Na#1", "neighbours_Å": {"B#2": 2.356, "Si#7": 2.483, "Si#9": 2.484, "Si#8": 2.484, "Si#6": 2.66, "Si#5": 2.661, "Si#4": 2.662, "Si#10": 2.774, "Si#11": 2.775, "Si#12": 2.776}, "principal_axes": [{"axis": "0.58 -0.78 0.23", "force_constant_eV/Å²": 9.87, "own_wavenumber_cm⁻¹": 342, "quartiles_cm⁻¹": [280, 310, 390]}, {"axis": "0.57 0.19 -0.80", "force_constant_eV/Å²": 9.82, "own_wavenumber_cm⁻¹": 341, "quartiles_cm⁻¹": [280, 310, 390]}, {"axis": "-0.58 -0.59 -0.56", "force_constant_eV/Å²": 9.16, "own_wavenumber_cm⁻¹": 329, "quartiles_cm⁻¹": [260, 310, 380]}]}], "bonds_by_method_with_64_sites_and_one_k_point_Å": {"B#2–Si#3": {"r²SCAN": 2.071, "HSE06": 2.069, "PBEsol": 2.063, "RPBE": 2.065}, "Na#1–B#2": {"r²SCAN": 2.356, "HSE06": 2.354, "PBEsol": 2.355, "RPBE": 2.36}}, "host_crystal": {"primitive_cell_Å": ["0.0000 2.7221 -2.7221", "-2.7221 -2.7221 0.0000", "0.0000 2.7221 2.7221"], "supercell_matrices": {"216 sites": [[-3, -6, -3], [-3, 0, 3], [-3, 0, -3]], "64 sites": [[-2, -4, -2], [-2, 0, 2], [-2, 0, -2]]}}, "run_times": ["r²SCAN relaxation, force constants and local modes, in VASP, in the main cell (217 atoms): 19,528 s on 32 vCPUs (AMD EPYC).", "r²SCAN relaxation and displacements, in VASP, in the small cell (65 atoms): 231 s on 16 vCPUs (AMD EPYC).", "HSE06 relaxation and displacements, in VASP, in the small cell (65 atoms): 620 s on 16 vCPUs (Intel Xeon).", "PBEsol relaxation and displacements, in VASP, in the small cell (65 atoms): 92 s on 16 vCPUs (AMD EPYC).", "RPBE relaxation and displacements, in VASP, in the small cell (65 atoms): 67 s on 16 vCPUs (AMD EPYC).", "r²SCAN single point at another spin, in VASP, in the small cell (65 atoms): 54 s on 16 vCPUs (AMD EPYC)."]}